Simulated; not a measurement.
{"series": "Diffusion of F along grain boundaries of Co (fcc)", "what_changes": "the boundary", "about": "These values are gathered from the members' own records, and the series may have further members that aren't given here. A pair of members is compared in the methods that have both. The methods disagree on it if two put it in opposite orders, each by more than any stated margin, and it's otherwise too close to tell if one is within that margin. Signs are counted likewise. A percentage is null where the mean size is within the margin. Agreement between methods doesn't show that they're right.", "quantities": [{"quantity": "activation energy in the easiest direction, in eV", "methods_and_checks": ["Each activation energy counts from the lowest state in its own cell, so a boundary that binds the mover can have a higher one than the crystal and still carry more. H, B, C, N and O were made to travel only as interstitials. This sort missed its lab check, of activation energies in metals. Differences between guests in one metal were off by 0.41 eV, or 148% of their measured size. Differences between metals' self-diffusion were off by 0.50 eV, or 54% of their measured size. Most guests' measurements are of the triple product, which includes segregation, and were compared with the route's top over the guest in the perfect crystal. The median of three of our higher-energy boundaries stood for a polycrystal. Each was taken in its easiest direction, though a real polycrystal needs the harder ones too."], "members": [{"member": "Σ3 (111)[1-10] symmetric tilt boundary"}, {"member": "Σ11 (113)[1-10] symmetric tilt boundary"}]}, {"quantity": "segregation energy of the lowest state, in eV (negative where it's bound)", "methods_and_checks": ["Each activation energy counts from the lowest state in its own cell, so a boundary that binds the mover can have a higher one than the crystal and still carry more. H, B, C, N and O were made to travel only as interstitials. This sort missed its lab check, of activation energies in metals. Differences between guests in one metal were off by 0.41 eV, or 148% of their measured size. Differences between metals' self-diffusion were off by 0.50 eV, or 54% of their measured size. Most guests' measurements are of the triple product, which includes segregation, and were compared with the route's top over the guest in the perfect crystal. The median of three of our higher-energy boundaries stood for a polycrystal. Each was taken in its easiest direction, though a real polycrystal needs the harder ones too."], "members": [{"member": "Σ3 (111)[1-10] symmetric tilt boundary"}, {"member": "Σ11 (113)[1-10] symmetric tilt boundary"}]}, {"quantity": "activation energy in the easiest direction less the perfect crystal's, in eV", "methods_and_checks": ["Each activation energy counts from the lowest state in its own cell, so a boundary that binds the mover can have a higher one than the crystal and still carry more. H, B, C, N and O were made to travel only as interstitials. This sort missed its lab check, of activation energies in metals. Differences between guests in one metal were off by 0.41 eV, or 148% of their measured size. Differences between metals' self-diffusion were off by 0.50 eV, or 54% of their measured size. Most guests' measurements are of the triple product, which includes segregation, and were compared with the route's top over the guest in the perfect crystal. The median of three of our higher-energy boundaries stood for a polycrystal. Each was taken in its easiest direction, though a real polycrystal needs the harder ones too."], "members": [{"member": "Σ3 (111)[1-10] symmetric tilt boundary"}, {"member": "Σ11 (113)[1-10] symmetric tilt boundary"}]}, {"quantity": "activation energy of that mover's dilute flux in the easiest direction less the perfect crystal's, in eV (with the segregation energy counted)", "methods_and_checks": ["Each activation energy counts from the lowest state in its own cell, so a boundary that binds the mover can have a higher one than the crystal and still carry more. H, B, C, N and O were made to travel only as interstitials. This sort missed its lab check, of activation energies in metals. Differences between guests in one metal were off by 0.41 eV, or 148% of their measured size. Differences between metals' self-diffusion were off by 0.50 eV, or 54% of their measured size. Most guests' measurements are of the triple product, which includes segregation, and were compared with the route's top over the guest in the perfect crystal. The median of three of our higher-energy boundaries stood for a polycrystal. Each was taken in its easiest direction, though a real polycrystal needs the harder ones too."], "members": [{"member": "Σ3 (111)[1-10] symmetric tilt boundary"}, {"member": "Σ11 (113)[1-10] symmetric tilt boundary"}]}]}